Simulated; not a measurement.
{"property": "local vibrational modes of a defect", "host": "silicon", "formula": "Si", "defect": "Au on a site of Si paired with N on a site of Si", "symbol": "Au_Si–N_Si", "charge": "-1", "space_group_of_the_host": "Fd-3m", "series": ["Local modes of N on a site of Si paired with another defect, in silicon", "Local modes of Au_Si–N_Si in silicon, by charge", "Local modes of Au_Si–N_Si(-1) across hosts"], "method": "Every value is calculated by DFT, and not measured, in the plane-wave PAW program VASP 6.6.1, and is in the meta-GGA r²SCAN unless it's under another method's name. The cell has 216 sites, on the lattice of r²SCAN in our DFT code, with one mean-value k-point, a cutoff of 500 eV and the PAW files Au_sv_GW, N_GW_new and Si. Its charge has a uniform background, and its forces no correction for that. Each run began with a rough one in PBEsol, from neutral atoms, whose mismatch in charge can set off a BRMIX warning there. The form and spin that it starts from were the lowest at this charge in HSE06, in a search of many sites, shapes and spins in our DFT code, on an earlier build, in which this charge is stable for some Fermi levels. That leaves out states whose carrier spreads into the host's bands. Such a search misses a lower form in about 4% of cases. r²SCAN relaxed that start, and moved the light atom (N#1) by ±0.02 Å along three axes. The other force constants began as the perfect supercell's in r²SCAN, with guessed springs for new bonds. Those that a local mode needs were then calculated, by further moves along it, until at least 95% of it lay along calculated moves. That analysis is by our own code. To compare methods, r²SCAN, the screened hybrid HSE06 and the GGAs PBEsol and RPBE were each set to relax the defect in a cell of 64 sites with one k-point, and to move it there along the highest of those modes, up to three (only the highest of a degenerate set), allowing for a small change in their shape. All keep that one lattice. Each method's own would change its values. There is no dispersion term, spin–orbit coupling, temperature or zero-point expansion of the lattice.", "lab_check": "For modes of heavier atoms, r²SCAN passed a check against 45 measured lines in semiconductors, with none in an oxide. It found no mode for one. Its harmonic values of the rest were 2.0% off on average and 9% at worst, and its changes between defects in one host were 8% off, with the right sign in 269 of the 270 that were over 3%. HSE06 was about 2% off, and PBEsol and RPBE 3 to 4% too low. Over both H and heavier atoms, 45 isotope shifts were 4.6% off. Most of the measured lines were read in abstracts, reviews and tables, and no mode in a gap of the host's bands was among them.", "known_error": "In four defects in silicon, a 2×2×2 k-mesh changed the local modes in this cell by at most 1.3%. But it changed the two of H beside Pt by 6% and 25%, and H beside Ag didn't converge on it, so a defect with a deep level and a soft bond can be much further off. Harder PAW files at 950 eV changed 115 defects' modes by 0.5% on average and 7% at most. Moving every atom changed three defects' by at most 0.2%. A mode near a band's edge can count as local in one cell and not in another, and one can be missed if it's weakly localised, above all in a gap, or if it lies mostly on a displaced neighbour. Under 1,000 cm⁻¹ HSE06's values, which come from its forces, are now and then rough. ", "definitions": "A local mode here lies outside the perfect crystal's phonon bands (over 1% above their top, or in a gap and 2.5% clear of them), and has at least 30% of its kinetic energy on the light atoms and their neighbours. The defect's other atoms may have modes of their own, which are given apart, and only where they were calculated and lie over 2% above the bands. The point group is that of the atoms within about 3 Å of the defect, to 0.05 Å. Modes that it makes degenerate are given as one, at their mean, since the cell's shape and its k-points can split them, and can lower the point group too. Wavenumbers are harmonic unless they're called anharmonic, and are for each element's commonest isotope. Whether a mode shows in infrared absorption or Raman scattering isn't calculated. A light atom's force constants and own wavenumbers are with every other atom held, along its three principal axes, and aren't lines of a spectrum. Its quartiles are those of the wavenumbers among which its kinetic energy along that axis is shared once all atoms move. Inside the host's bands these are rough, since they rest mostly on the perfect crystal's force constants, and are no sharp lines. A small v is a vacancy.", "structure_in_r²SCAN": {"shape": "One Au lies on a 4-fold site of Si, with 3 Si at 2.36 to 2.37 Å. One N lies 0.55 Å from a 4-fold site of Si, with 3 Si at 1.84 Å. Those two atoms are 3.05 Å apart.", "point_group": "Cs", "atoms_Å": {"N#1": "0.000 0.000 0.000", "Si#2": "-0.886 -1.357 -0.879", "Si#3": "-0.885 0.879 1.358", "Si#4": "1.363 0.880 -0.878", "Au#5": "1.707 -1.784 1.788"}, "largest_force_left_eV/Å": 0.006}, "electrons_in_r²SCAN": {"net_spin_μB": 1, "moments_in_the_atoms'_spheres_μB": {"Au#5": 0.12}, "least_gap_within_one_spin_at_the_k_point_eV": 0.46, "energies_of_other_net_spins_above_it_unrelaxed_with_64_sites_and_one_k_point_eV": {"3 μB": 0.91}}, "top_of_the_host's_phonon_bands_in_r²SCAN": "519 cm⁻¹, from the force constants of a perfect cell of 216 sites.", "local_modes": [{"r²SCAN_wavenumber_cm⁻¹": 658, "degeneracy": 1, "lies": "27% above the host's phonon bands", "shares_of_its_kinetic_energy": {"N#1": 0.78, "Si#2": 0.1, "Si#3": 0.08}, "moves_for_a_longest_of_1": {"N#1": "0.09 0.75 0.66", "Si#2": "-0.09 -0.19 -0.15", "Si#3": "0.07 -0.15 -0.16", "Si#4": "-0.02 -0.08 -0.05"}, "changes_of_bonds_with_those_moves": {"N#1–Si#2": 1.16, "N#1–Si#3": -1.02, "N#1–Si#4": -0.14}, "direction_of_N#1's_move": "6° from a ⟨110⟩ direction", "isotopes_in_r²SCAN": [{"change": "¹⁵N in place of ¹⁴N at N#1", "wavenumber_cm⁻¹": 641, "shift_cm⁻¹": -17.3}], "by_method_with_64_sites_and_one_k_point_cm⁻¹": {"r²SCAN": 644, "HSE06": 664, "PBEsol": 636, "RPBE": 628}, "methods'_range_as_%_of_their_mean": 5.4}, {"r²SCAN_wavenumber_cm⁻¹": 655, "degeneracy": 1, "lies": "26% above the host's phonon bands", "shares_of_its_kinetic_energy": {"N#1": 0.78, "Si#4": 0.12, "Si#3": 0.05, "Si#2": 0.03}, "moves_for_a_longest_of_1": {"N#1": "-0.81 -0.32 0.48", "Si#2": "0.12 0.08 -0.01", "Si#3": "0.14 -0.03 -0.12", "Si#4": "0.20 0.13 -0.14"}, "changes_of_bonds_with_those_moves": {"N#1–Si#2": -0.51, "N#1–Si#3": -0.76, "N#1–Si#4": 1.26}, "direction_of_N#1's_move": "21° from a ⟨111⟩ direction", "isotopes_in_r²SCAN": [{"change": "¹⁵N in place of ¹⁴N at N#1", "wavenumber_cm⁻¹": 638, "shift_cm⁻¹": -17.2}, {"change": "³⁰Si in place of ²⁸Si at Si#4", "wavenumber_cm⁻¹": 653, "shift_cm⁻¹": -2.6}], "by_method_with_64_sites_and_one_k_point_cm⁻¹": {"r²SCAN": 631, "HSE06": 648, "PBEsol": 628, "RPBE": 623}, "methods'_range_as_%_of_their_mean": 4.0}], "light_atoms_in_r²SCAN": [{"atom": "N#1", "neighbours_Å": {"Si#2": 1.843, "Si#3": 1.844, "Si#4": 1.845}, "principal_axes": [{"axis": "-0.08 -0.74 -0.67", "force_constant_eV/Å²": 18.3, "own_wavenumber_cm⁻¹": 596, "quartiles_cm⁻¹": [660, 660, 660]}, {"axis": "0.81 0.34 -0.47", "force_constant_eV/Å²": 18.1, "own_wavenumber_cm⁻¹": 593, "quartiles_cm⁻¹": [660, 660, 660]}, {"axis": "0.57 -0.58 0.58", "force_constant_eV/Å²": 5.52, "own_wavenumber_cm⁻¹": 327, "quartiles_cm⁻¹": [270, 320, 370]}]}], "bonds_by_method_with_64_sites_and_one_k_point_Å": {"mean from N#1 to Si#2, Si#3 and Si#4": {"r²SCAN": 1.852, "HSE06": 1.847, "PBEsol": 1.852, "RPBE": 1.862}}, "host_crystal": {"primitive_cell_Å": ["0.0000 2.7221 -2.7221", "-2.7221 -2.7221 0.0000", "0.0000 2.7221 2.7221"], "supercell_matrices": {"216 sites": [[-3, -6, -3], [-3, 0, 3], [-3, 0, -3]], "64 sites": [[-2, -4, -2], [-2, 0, 2], [-2, 0, -2]]}}, "run_times": ["r²SCAN relaxation, force constants and local modes, in VASP, in the main cell (216 atoms): 6,782 s on 32 vCPUs (Intel Xeon).", "r²SCAN relaxation and displacements, in VASP, in the small cell (64 atoms): 855 s on 16 vCPUs (AMD EPYC).", "HSE06 relaxation and displacements, in VASP, in the small cell (64 atoms): 1,350 s on 32 vCPUs (AMD EPYC).", "PBEsol relaxation and displacements, in VASP, in the small cell (64 atoms): 366 s on 16 vCPUs (AMD EPYC).", "RPBE relaxation and displacements, in VASP, in the small cell (64 atoms): 338 s on 16 vCPUs (AMD EPYC).", "r²SCAN single point at another spin, in VASP, in the small cell (64 atoms): 82 s on 16 vCPUs (AMD EPYC)."]}